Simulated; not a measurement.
{"property": "binding of a point defect to a dislocation", "host": "Cu", "host_structure": "fcc", "dislocation": "1/2⟨110⟩ 60° dislocation", "burgers_vector": "1/2⟨110⟩, 2.52 Å long", "line": "⟨110⟩", "glide_plane": "{111}", "defect": "Mo in place of Cu", "series": ["Substitutes for Cu, and its vacancy, at the 1/2⟨110⟩ 60° dislocation in Cu, by defect", "Mo in place of Cu at the dislocations of Cu, by dislocation", "Substitutional Mo at the 1/2⟨110⟩ 60° dislocation in fcc elements, by host"], "definition": "The defect's energy in the perfect crystal less that at its best place found at the core, each over the same cell without it, so that a positive value means attraction. The defect is defined by the atoms added and removed, and may take any shape.", "cell": "A periodic cell of 630 atoms, 7.6 Å long along the line, has two straight dislocations of opposite sign. Each lies 22 Å from the nearest other, and the cell was strained to cancel its mean normal stresses across the line, which leaves shear stresses of up to 0.9 GPa. Like dislocations repeat every 38 Å on a glide plane, which makes a split or spread core narrower than a lone one. One dislocation takes the defect.", "method": "Plane-wave PAW DFT in our DFT code, at 0 K, with no vibrations or spin–orbit coupling. Every run has a cutoff of 330 eV (the middle of its fade, and below the program's default for many elements), with our DFT code's larger frozen core for Cu, and Gaussian smearing of 0.25 eV. PBEsol relaxed the structures, at its own lattice. The values in r²SCAN and RPBE are single points on those, scaled to each one's own volume. Each supercell's energy follows our DFT code's search for lower electronic states, magnetic ones included. The reference is a perfect supercell of 243 atoms with the same length along the line. Forces are under 0.02 eV/Å, with the atoms over 10 Å across the line from the defect held, on a 1×1×2 k-mesh that is shifted by a quarter step. Half-shifted meshes of 2×3×8 and 3×3×8 in the two cells, run from the same moments with no new search, change PBEsol's binding by +0.00 eV, which is added to each method's value. They also decide between places within 0.08 eV.", "search": "At the core the learned potential PET-MAD made 42 relaxations, from unlike sites and from random leaps. DFT relaxed 4 structures: the lowest of those and some sites picked for their strain or bonding. The perfect crystal was searched likewise, with 1 in DFT.", "known_errors": "This kind of calculation narrowly missed its check against measurements. r²SCAN gave 9 of 13 bindings within a factor of 1.5 (median error 18%), while H in Al, N in Fe, O in Ta and Ag in Al were 36 to 70% too weak. Differences between like cases had 13 of 16 signs right, but a median error of 53%, where 50% was allowed. That covers only the hosts Al, Fe, Ni, Cu, Ag, Ta and W. In a test with embedded-atom potentials, this cell bound a vacancy 15% more strongly in Al and 26% more strongly in Cu than a cell over twice as wide. In 5 DFT repeats, a line at least half as long again changed the binding by 0.015 eV (3%) on average. In 11 random cases, a search twice as wide and from another seed changed none by over 0.03 eV (3%). On nine bindings in Al, Cu, Mo and W, eight of them in smaller cells, r²SCAN in VASP differed by 0.012 eV (2%) on average, and by at most 0.035 eV (9%). On 27 in Al, Nb and Ta it differed by 0.029 eV (4%) on average, and most for Fe, whose moments differed too: by 0.12 eV (14%) in Ta, and by 0.23 eV in Nb, where our DFT code found no binding. In 58 tests of r²SCAN, PBEsol and RPBE on small cells, these settings gave forces within 0.5% of those at 600 eV with the default cores.", "binding_energy_eV": {"PBEsol": 0.18, "r²SCAN": 0.18, "RPBE": 0.1}, "agreement": "All find attraction. They span 0.08 eV, or 52% of their mean size.", "by_place": {"about": "PBEsol's binding at each unlike place that it relaxed, on the relaxations' mesh, plus the finer meshes' change of the best place's binding. So the other rows can be 0.1 eV off.", "columns": ["x from the core's middle (Å)", "y", "the clean site's volume (% over the crystal's)", "nearest atoms", "binding (eV)"], "rows": [[-3.3, 1.2, 5.9, "13 Cu at 2.51–2.90 Å", 0.18], [-5.5, 1.3, 5.1, "13 Cu at 2.51–3.03 Å", 0.17], [15.7, -0.4, -0.2, "12 Cu at 2.54–2.58 Å", 0.01, "between the dislocations"], [-3.3, -0.8, -2.9, "12 Cu at 2.47–3.05 Å", -0.25]]}, "structures_in_PBEsol": {"about": "Of the main states. Atoms are given in Å from the guest, with z along the line, and at the core y normal to {111}. The crystal's nearest neighbours are 2.52 Å apart. A Löwdin charge depends on its basis, and suits only a comparison of the two places.", "clean_core": {"atoms_unlike_the_crystal's_by_common_neighbour_analysis_in_2.52_ang_of_line": {"hcp": 6, "other": 5}}, "at_the_core": {"ang_from_the_core's_middle": 3.5, "side": "away from the extra half-plane (stretched)", "clean_site's_Voronoi_volume_percent_over_the_crystal's": 5.9, "nearest_atoms": "13 Cu at 2.51–2.90 Å", "ang_off_its_site": 0.04, "host_atoms_that_moved_over_0.3_bonds": 0, "Lowdin_charge_e": -0.51, "moment_added_to_the_cell_muB": 0.0, "atoms": ["Mo 0.00 0.00 0.00", "Cu -0.07 -2.18 1.25", "Cu -0.02 0.00 -2.54", "Cu -0.01 0.01 2.54", "Cu -0.07 -2.17 -1.33", "Cu -0.79 2.11 -1.19", "Cu 1.53 2.08 0.11", "Cu -0.78 2.10 1.35", "Cu -2.35 0.11 -1.27", "Cu -2.35 0.11 1.28", "Cu 2.38 0.03 -1.25", "Cu 2.37 0.04 1.28", "Cu 1.97 -2.07 -0.05", "Cu -2.11 -2.00 -0.04", "Cu 1.49 2.03 -2.41", "Cu 1.49 2.04 2.62", "Cu -3.05 2.17 0.07"]}, "in_the_perfect_crystal": {"nearest_atoms": "12 Cu at 2.54–2.57 Å", "ang_off_its_site": 0.0, "host_atoms_that_moved_over_0.3_bonds": 0, "Lowdin_charge_e": -0.56, "moment_added_to_the_cell_muB": 0.0, "atoms": ["Mo 0.00 0.00 0.00", "Cu 0.00 0.00 -2.54", "Cu 0.00 0.00 2.54", "Cu -2.22 0.00 -1.28", "Cu 2.22 0.00 1.28", "Cu -2.22 0.00 1.28", "Cu -0.74 2.10 1.28", "Cu 2.22 0.00 -1.28", "Cu 0.74 -2.10 -1.28", "Cu -1.48 -2.10 0.00", "Cu 1.48 2.10 0.00", "Cu -0.74 2.10 -1.28", "Cu 0.74 -2.10 1.28", "Cu 1.45 2.06 2.52", "Cu -1.45 -2.06 -2.52", "Cu -1.45 -2.06 2.52", "Cu 1.45 2.05 -2.52", "Cu -2.91 2.06 0.00", "Cu 2.91 -2.06 0.00"]}}, "run_times": ["PBEsol relaxation of the host alone in the dipole's cell, with a search for lower electronic states, in our DFT code (630 atoms): 127 s on one H100.", "a search of a defect's sites and shapes, with the learned potential PET-MAD, 2 runs (243 to 630 atoms): 118 to 140 s each on 16 vCPUs (AMD EPYC).", "PBEsol relaxation of the defect in the dipole's cell, with a search for lower electronic states, in our DFT code (630 atoms): 147 s on one H100.", "PBEsol relaxation of the defect in the dipole's cell, with a search for lower electronic states, in our DFT code, 3 runs (630 atoms): 127 to 137 s each on one H200.", "PBEsol single point of the host alone in the dipole's cell, on a finer mesh, in our DFT code (630 atoms): 132 s on one H100.", "PBEsol single point of the defect in the dipole's cell, on a finer mesh, in our DFT code (630 atoms): 173 s on one H100.", "PBEsol single point of the defect in the dipole's cell, on a finer mesh, in our DFT code (630 atoms): 112 s on one H200.", "r²SCAN single point of the defect in the dipole's cell, with a search for lower electronic states, in our DFT code (630 atoms): 229 s on one H200.", "r²SCAN single point of the host alone in the dipole's cell, with a search for lower electronic states, in our DFT code (630 atoms): 168 s on one H200.", "RPBE single point of the defect in the dipole's cell, with a search for lower electronic states, in our DFT code (630 atoms): 160 s on one H200.", "RPBE single point of the host alone in the dipole's cell, with a search for lower electronic states, in our DFT code (630 atoms): 108 s on one H200.", "PBEsol relaxation of the host alone in the perfect supercell, with a search for lower electronic states, in our DFT code (243 atoms): 452 s on 16 vCPUs (AMD EPYC).", "PBEsol relaxation of the defect in the perfect supercell, with a search for lower electronic states, in our DFT code (243 atoms): 853 s on 16 vCPUs (AMD EPYC).", "PBEsol single point of the host alone in the perfect supercell, on a finer mesh, in our DFT code (243 atoms): 25 s on one H100.", "PBEsol single point of the defect in the perfect supercell, on a finer mesh, in our DFT code (243 atoms): 22 s on one H200.", "r²SCAN single point of the defect in the perfect supercell, with a search for lower electronic states, in our DFT code (243 atoms): 2,180 s on 16 vCPUs (AMD EPYC).", "r²SCAN single point of the host alone in the perfect supercell, with a search for lower electronic states, in our DFT code (243 atoms): 711 s on 16 vCPUs (AMD EPYC).", "RPBE single point of the defect in the perfect supercell, with a search for lower electronic states, in our DFT code (243 atoms): 883 s on 16 vCPUs (AMD EPYC).", "RPBE single point of the host alone in the perfect supercell, with a search for lower electronic states, in our DFT code (243 atoms): 420 s on 16 vCPUs (AMD EPYC)."]}